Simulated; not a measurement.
{"material": "Fm-3m ZrO₂(111) on R-3m AgScO₂(0001)", "family": "junctions of semiconductors and insulators", "design": {"substrate": "AgScO2", "film": "ZrO2 Fm-3m", "fit": 1}, "method": "One abrupt interface between two stoichiometric slabs in vacuum, at 0 K, with the film strained to the substrate. Indices are on the axes of each space group's standard setting. Each crystal was relaxed beforehand in r²SCAN+rVV10 in VASP. The learned potential PET-MAD ranked its faces and endings, and with D3 chose the arrangement, and but for magnetic metals and some other magnets set the film's thinning and inner displacements and each slab's far face, which DFT holds as they are. r²SCAN+rVV10 in our DFT code (PAW, 480 eV, dipole correction) relaxed up to 6 Å on each side of the interface, and the same atoms of each slab alone, for up to three pairs of endings. The values are those of the pair with the highest work of separation less the cost of its two cuts, which is the potential's less what the bare slabs gain in DFT. Band edges are those of the unstrained bulk crystals in HSE06, plus any spin–orbit shift from r²SCAN in VASP, lined up by the atoms' potentials in each slab's middle, and followed to the interface along any field there.", "check_against_measurements": {"summary": "The valence offsets were compared with published measurements on 103 pairs, whatever face was measured, and the conduction offsets on 40, many of them derived from measured gaps. They were 0.91 and 0.93 eV off (root mean square). Half of the valence offsets were within 0.38 eV, but 19 missed by over 1 eV, and the worst by 3.9 eV. Sorted afterwards, those with a face that is said to be made neutral by a partly filled plane, or with a warning of a field, did no better than predicting no change, and those with a gap of over 6 eV were about 1.2 eV off. The work and the dipole are unchecked. About a fifth of the library was added after this comparison: most of its magnets, ordered alloys and semimetals, every crystal of over 24 atoms, and those with Pr, Nd or a noble gas.", "properties": {"valence offset": {"bar": "missed, with a mean error in a change of 0.92 eV, against a bar of 0.35 and 1.76 for predicting no change", "least_change_taken_as_resolved": "0.95 eV"}, "conduction offset": {"bar": "missed, with a mean error in a change of 0.70 eV, against a bar of 0.35 and 1.42 for predicting no change", "least_change_taken_as_resolved": "0.95 eV"}}}, "known_limit": "Our DFT code often warns that a k-mesh, which is shifted off Γ, lacks the crystal's symmetry. For 107 bulk crystals with that warning, the HSE06 gaps were within 0.1 eV of VASP's. Its effect on the slabs is untested.", "warnings": ["Nothing tests how far the two crystals would react in time, or whether this interface could be grown. Other faces, endings or oxygen contents can give very different values."], "caution": "Some of these results are doubtful; see the notes after them.", "substrate": {"formula": "AgScO2", "space_group": "R-3m", "lattice_lengths_A": [3.199, 3.199, 18.572], "face": "(0001)", "cells_in_the_ending": 2, "outer_planes_before_relaxing": "Ag, O₂ at 2.1 Å", "on_the_relaxed_bare_face": "each element's outermost atom lies at a depth of 0.0 Å for Ag, 1.4 Å for O and 2.4 Å for Sc", "hse06_gap_eV": 3.52, "r2scan_rvv10_gap_without_spin_orbit_coupling_eV": 2.52, "spin_orbit_coupling_included": true, "bare_ionisation_energy_eV": 4.56, "bare_electron_affinity_eV": 1.04}, "film": {"formula": "ZrO2", "space_group": "Fm-3m", "lattice_lengths_A": [5.081, 5.081, 5.081], "face": "(111)", "cells_in_the_ending": 1, "outer_planes_before_relaxing": "O, Zr at 0.7 Å, O at 1.5 Å, O at 2.9 Å", "on_the_relaxed_bare_face": "each element's outermost atom lies at a depth of 0.0 Å for O and 0.8 Å for Zr", "note": "The lattice lengths are the unstrained crystal's, and the bare levels the strained film's.", "hse06_gap_eV": 5.0, "r2scan_rvv10_gap_without_spin_orbit_coupling_eV": 3.89, "spin_orbit_coupling_included": true, "bare_ionisation_energy_eV": 7.7, "bare_electron_affinity_eV": 2.7}, "fit": "3 cells of ZrO₂(111) on 4 of AgScO₂(0001), with [11-2] along [1-210], in 35.5 Å² and 111 atoms; the film is strained by +2.8% and +2.8% in the plane and −2.7% along its normal", "values": {"valence_offset_eV": -3.14, "conduction_offset_eV": -1.67, "work_of_separation_J_per_m2": 0.96, "shortest_distance_across_A": 2.03, "interface_dipole_eV": 0.0, "alignment": "staggered (type II), with the lower conduction edge in ZrO₂ and the higher valence edge in AgScO₂"}, "standard_errors": {}, "definitions": {"valence_offset_eV": "The film's valence edge less the substrate's.", "conduction_offset_eV": "The film's conduction edge less the substrate's.", "work_of_separation_J_per_m2": "The energy to part the interface into two relaxed slabs, with the film still strained.", "shortest_distance_across_A": "The shortest distance between an atom of the substrate and one of the film.", "interface_dipole_eV": "How far joining raises the film's levels against the substrate's, from where a common vacuum level puts them."}, "search": ["the learned potential PET-MAD, with D3's dispersion, relaxed 32 placings, and has a work of separation of 1.17 J/m² for this one", "AgScO₂(0001) is made neutral by a partly filled outer plane, and ends, before relaxing and in 2 cells of its face, in Ag, O₂ at 2.1 Å", "ZrO₂ ends, before relaxing and in one cell of its face, in O, Zr at 0.7 Å, O at 1.5 Å, O at 2.9 Å"], "other_endings": [], "bonding": "shortest distance across 2.03 Å (O–Ag, the film's atom first); contacts within 1.17 times their covalent radii and 0.7 Å of both atoms' shortest: O–Ag 5.6 per nm² at 2.03–2.26 Å, Zr–Ag 2.8 per nm² at 2.91 Å", "structure": {"cell_A": [[-6.399, 0.0, 0.0], [3.199, -5.541, 0.0], [0.0, 0.0, 51.2]], "symbols": "Ag O O Sc Sc O O Ag Ag O O Sc Sc O O Ag Ag O O Sc Sc O O Ag Ag O O Sc Sc O O Ag Ag O O Sc Sc O O Ag Ag O O Sc Sc O O Ag O Zr O O Zr O O Zr O O Zr O O Zr O O Zr O O Zr O O Zr O O Zr O O Zr O O Zr O O Zr O O Zr O O Zr O O Zr O O Zr O O Zr O O Zr O O Zr O O Zr O O Zr O", "substrate_atoms": 48, "positions_from_the_learned_potential_A": [[-3.1, -3.63, 6.62], [-1.61, -2.77, 8.09], [-3.19, -5.53, 8.01], [-0.02, -1.85, 9.02], [-3.18, -1.83, 9.15], [-3.23, -3.71, 10.11], [-1.58, -0.91, 10.1], [-1.6, -0.92, 12.16], [-3.2, -3.69, 12.16], [-1.6, -0.92, 14.23], [-3.2, -3.69, 14.23], [0.0, -0.0, 15.26], [-1.6, -2.77, 15.26], [-3.2, -1.85, 16.29], [0.0, -1.85, 16.29], [0.0, -1.85, 18.35], [-3.2, -1.85, 18.35], [0.02, -1.83, 20.37], [-3.2, -1.87, 20.41], [-3.18, -3.69, 21.59], [-1.58, -0.92, 21.37], [-1.52, -2.73, 22.46], [1.57, -2.78, 22.47], [-0.05, -1.95, 24.02], [-4.7, -0.86, 6.62], [-3.21, -0.0, 8.09], [-4.79, -2.76, 8.01], [1.58, -4.62, 9.02], [-1.58, -4.6, 9.15], [-4.83, -0.94, 10.11], [0.02, -3.68, 10.1], [0.0, -3.69, 12.16], [-4.8, -0.92, 12.16], [-0.0, -3.69, 14.23], [-4.8, -0.92, 14.23], [1.6, -2.77, 15.26], [-3.2, -0.0, 15.26], [-1.6, -4.62, 16.29], [1.6, -4.62, 16.29], [1.6, -4.62, 18.35], [-1.6, -4.62, 18.35], [1.64, -4.59, 20.39], [-1.62, -4.61, 20.4], [-4.81, -0.93, 21.46], [0.01, -3.68, 21.35], [-0.0, -5.53, 22.37], [-0.02, -0.03, 22.46], [0.71, -5.1, 24.19], [-3.22, -1.25, 44.58], [-4.29, -3.11, 43.85], [-2.15, -3.1, 43.15], [-4.28, -3.1, 41.76], [-2.16, -3.1, 41.05], [-3.22, -1.26, 40.36], [-2.15, -3.1, 38.89], [-3.22, -1.25, 38.2], [-4.28, -3.1, 37.5], [-3.22, -1.25, 36.03], [-4.28, -3.1, 35.34], [-2.15, -3.1, 34.65], [-4.28, -3.1, 33.18], [-2.15, -3.1, 32.49], [-3.22, -1.25, 31.8], [-2.18, -3.11, 30.33], [-3.22, -1.26, 29.64], [-4.24, -3.07, 28.82], [-3.27, -1.1, 27.43], [-4.3, -3.0, 26.74], [-2.24, -3.08, 26.16], [-0.02, -3.1, 44.58], [-1.09, -4.96, 43.85], [1.05, -4.95, 43.15], [-1.08, -4.95, 41.76], [1.04, -4.95, 41.05], [-0.02, -3.1, 40.36], [1.05, -4.95, 38.89], [-0.02, -3.1, 38.2], [-1.08, -4.95, 37.5], [-0.02, -3.1, 36.03], [-1.08, -4.95, 35.34], [1.05, -4.95, 34.65], [-1.08, -4.95, 33.18], [1.05, -4.95, 32.49], [-0.02, -3.1, 31.8], [1.1, -4.92, 30.3], [-0.02, -3.09, 29.66], [-1.05, -4.92, 29.02], [-0.05, -3.17, 27.49], [-1.18, -4.88, 26.93], [1.38, -4.9, 26.09], [-3.22, -4.95, 44.58], [-1.09, -1.26, 43.85], [-5.35, -1.26, 43.15], [-1.08, -1.26, 41.76], [-5.36, -1.25, 41.05], [-3.22, -4.95, 40.36], [-5.35, -1.25, 38.89], [-3.22, -4.95, 38.2], [-1.08, -1.25, 37.5], [-3.22, -4.95, 36.03], [-1.08, -1.25, 35.34], [-5.35, -1.25, 34.65], [-1.08, -1.25, 33.18], [-5.35, -1.25, 32.49], [-3.22, -4.95, 31.8], [-5.38, -1.27, 30.29], [-3.22, -4.93, 29.68], [-1.16, -1.32, 28.9], [-3.08, -5.12, 27.59], [-1.11, -1.3, 26.82], [-5.43, -1.4, 25.95]], "relaxed_positions_A": [[-3.1, -3.63, 6.62], [-1.61, -2.77, 8.09], [-3.19, -5.53, 8.01], [-0.02, -1.85, 9.02], [-3.18, -1.83, 9.15], [-3.23, -3.71, 10.11], [-1.58, -0.91, 10.1], [-1.6, -0.92, 12.16], [-3.2, -3.69, 12.16], [-1.6, -0.92, 14.23], [-3.2, -3.69, 14.23], [0.0, 0.0, 15.26], [-1.6, -2.77, 15.26], [-3.2, -1.85, 16.29], [0.0, -1.85, 16.29], [0.0, -1.85, 18.35], [-3.2, -1.85, 18.35], [-0.03, -1.86, 20.4], [-3.26, -1.91, 20.44], [-3.24, -3.73, 21.62], [-1.64, -0.96, 21.35], [-1.57, -2.76, 22.51], [1.51, -2.82, 22.51], [-0.09, -1.99, 23.99], [-4.7, -0.86, 6.62], [-3.21, -0.0, 8.09], [-4.79, -2.76, 8.01], [1.58, -4.62, 9.02], [-1.58, -4.6, 9.15], [-4.83, -0.94, 10.11], [0.02, -3.68, 10.1], [0.0, -3.69, 12.16], [-4.8, -0.92, 12.16], [0.0, -3.69, 14.23], [-4.8, -0.92, 14.23], [1.6, -2.77, 15.26], [-3.2, 0.0, 15.26], [-1.6, -4.62, 16.29], [1.6, -4.62, 16.29], [1.6, -4.62, 18.35], [-1.6, -4.62, 18.35], [1.59, -4.63, 20.42], [-1.68, -4.64, 20.44], [-4.86, -0.96, 21.47], [-0.05, -3.72, 21.33], [-0.06, -5.56, 22.41], [-0.09, -0.07, 22.51], [0.79, -5.09, 24.15], [-3.08, -1.18, 44.42], [-4.15, -3.04, 43.69], [-2.01, -3.03, 42.99], [-4.14, -3.03, 41.6], [-2.02, -3.03, 40.89], [-3.08, -1.19, 40.2], [-2.01, -3.03, 38.73], [-3.08, -1.18, 38.04], [-4.14, -3.03, 37.34], [-3.08, -1.18, 35.87], [-4.14, -3.03, 35.18], [-2.01, -3.03, 34.49], [-4.14, -3.03, 33.02], [-2.01, -3.03, 32.33], [-3.08, -1.18, 31.64], [-2.07, -3.04, 30.2], [-3.08, -1.17, 29.44], [-4.1, -2.99, 28.65], [-3.13, -0.98, 27.26], [-4.19, -2.86, 26.53], [-2.14, -3.05, 26.09], [0.12, -3.03, 44.42], [-0.95, -4.89, 43.69], [1.19, -4.88, 42.99], [-0.94, -4.88, 41.6], [1.18, -4.88, 40.89], [0.12, -3.03, 40.2], [1.19, -4.88, 38.73], [0.12, -3.03, 38.04], [-0.94, -4.88, 37.34], [0.12, -3.03, 35.87], [-0.94, -4.88, 35.18], [1.19, -4.88, 34.49], [-0.94, -4.88, 33.02], [1.19, -4.88, 32.33], [0.12, -3.03, 31.64], [1.26, -4.85, 30.15], [0.14, -3.01, 29.45], [-0.89, -4.81, 28.88], [0.11, -3.09, 27.3], [-1.08, -4.8, 26.74], [1.66, -4.8, 25.96], [-3.08, -4.88, 44.42], [-0.95, -1.19, 43.69], [-5.21, -1.18, 42.99], [-0.94, -1.18, 41.6], [-5.22, -1.18, 40.89], [-3.08, -4.88, 40.2], [-5.21, -1.18, 38.73], [-3.08, -4.88, 38.04], [-0.94, -1.18, 37.34], [-3.08, -4.88, 35.87], [-0.94, -1.18, 35.18], [-5.21, -1.18, 34.49], [-0.94, -1.18, 33.02], [-5.21, -1.18, 32.33], [-3.08, -4.88, 31.64], [-5.23, -1.18, 30.14], [-3.06, -4.83, 29.52], [-1.05, -1.3, 28.76], [-2.89, -5.19, 27.51], [-0.97, -1.2, 26.65], [-5.28, -1.27, 25.76]], "largest_force_eV_per_A": 0.043}, "notes_on_the_results": {"warnings": ["Alone, the slab of AgScO₂ has states deep in its gap, as a face that isn't fully reconstructed does. Its bare levels, the dipole and the work may therefore be far from a real surface's, and so may the line-up where the crystals hardly bond.", "The joined cell has rearranged, moving an atom of Ag in AgScO₂ by 1.8 Å, and another search could end elsewhere.", "Alone, the slab of AgScO₂ has rearranged, moving an atom of Ag by 1.8 Å. Its bare levels are that slab's, and the work is measured against it."]}, "run_times": ["structure search with the learned potential PET-MAD and D3 (111 atoms): 386 s on 16 vCPUs (AMD EPYC).", "r²SCAN+rVV10 potentials and edges of a bulk crystal in our DFT code, 2 runs (3 to 4 atoms): 3 to 5 s each on 16 vCPUs (AMD EPYC).", "HSE06 band edges of a bulk crystal in our DFT code, 2 runs (3 to 4 atoms): 7 to 9 s each on 16 vCPUs (AMD EPYC, Intel Xeon).", "r²SCAN+rVV10 relaxation of a slab in our DFT code, 3 runs (48 to 111 atoms): 53 to 754 s each on 16 vCPUs (AMD EPYC, Intel Xeon).", "r²SCAN+rVV10 single point of a slab in our DFT code, 3 runs (48 to 111 atoms): 24 to 80 s each on 16 vCPUs (AMD EPYC, Intel Xeon)."]}